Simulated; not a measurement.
{"formula": "La6NiGe2S14", "space_group": "P3", "property": "Bader charges", "method": {"name": "r²SCAN, with Bader's analysis of the density", "program": "our DFT code", "known_error": "In our tests on over 100 crystals, our DFT code's and VASP's mean charges of an element differed by 0.01 e in the median, and by about 0.3 e at most, in perchlorates, where our DFT code's match a calculation with all the electrons."}, "notes": ["Sites are numbered by element in the order of the structure's list, and are given only where an element's atoms differ by 0.05 e or more.", "A Bader charge is not an oxidation state: in a salt it's usually smaller, and in an alloy it also counts how the atoms share the space.", "Our own script averages the atoms' charges, and gives any maximum of the density on a bond between two like atoms of a non-metal or metalloid to those atoms.", "The remaining notes are on the crystal's structure and ground state.", "r²SCAN can choose the wrong magnetic order, or give one to a crystal that really has none."], "caution": "The crystal's structure or ground state is in some doubt; see the notes after the results.", "values": {"mean_charges_e": {"La": 1.95, "Ni": 0.84, "Ge": 1.44, "S": -1.1}, "charges_of_unlike_sites_e": {"S1": -1.05, "S2": -1.06, "S3": -1.19, "S4": -1.04, "S5": -1.19, "S6": -1.03}, "mean_basin_volumes_Å3": {"La": 20.7, "Ni": 11.5, "Ge": 12.1, "S": 27.2}}, "structure": {"cell": {"a": 10.337, "c": 5.851}, "sites": [["La", "3d", 0.1253, 0.3553, 0], ["La", "3d", 0.3545, 0.2277, 0.5008], ["Ni", "1a", 0, 0, 0.2329], ["Ge", "1b", "1/3", "2/3", 0.5802], ["Ge", "1c", "2/3", "1/3", 0.0862], ["S", "1b", "1/3", "2/3", 0.2082], ["S", "1c", "2/3", "1/3", 0.7137], ["S", "3d", 0.0857, 0.2374, 0.4669], ["S", "3d", 0.1074, 0.5869, 0.7278], ["S", "3d", 0.2378, 0.155, 0.0029], ["S", "3d", 0.5226, 0.1071, 0.2328]], "relaxed_in": "r²SCAN", "starting_structure": "a guess, made by putting other elements into another crystal's structure, and relaxing or resizing it with learned potentials"}, "ground_state": {"method": "r²SCAN", "program": "our DFT code", "energy_above_hull_meV_per_atom": 0, "magnetic_order": "ferromagnetic", "kind_of_order_is_decided_in_this_method": false}, "notes_on_the_results": {"notes": ["The remaining notes are on the crystal's structure and ground state.", "The magnetic order is undecided, since the lowest states are too close to rank with confidence.", "The gap depends on the order: in r²SCAN and on the same k-points, another state, with opposed spins and no net moment, has a gap that is 0.11 eV wider.", "Without a U, the gap in r²SCAN of a compound with moments on an open d shell can be several times too narrow."]}, "run_times": {"this_property": ["Our DFT code, r²SCAN single point with Bader charges (23 atoms, 128 k-points, spin-polarised): 91 s on 16 vCPUs (AMD EPYC)."]}}